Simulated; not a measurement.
{"formula": "AcRh2Si", "space_group": "Cmcm", "property": "orbital make-up of the electronic states", "method": {"name": "r²SCAN, with Löwdin's projections of the states", "program": "our DFT code", "known_error": "In our tests on 61 crystals, our DFT code and VASP agreed within 0.05 eV on a centre and 1 point on a share nine times in ten, but another choice of orbitals often changes a share by 10 to 60% of itself, and typically moves a centre by 0.1 eV, or by 0.3 for an early metal's d and 0.7 for a metal's p."}, "notes": ["Our DFT code projects the states on free atoms' orbitals, made orthogonal by Löwdin's method, and our own script averages over energy, so counts and shares are approximate.", "A shell's centre is the mean energy of the middle 80% of its filled states, over all its element's atoms, and its marks are the means around their 10% and 90% points. Its count includes its share of the bonds, so a formally empty shell has one too.", "Energies are from the Fermi level, and states are counted down to −12 eV, or −17 for Ac 6d and Si 3p. A shell may have gaps between its marks, so its centre is a mean and needn't be a level. Weight in a distant band can pull a mark far out, and the centre too.", "Densities of states are of both spins, and are converged to about 5%, except beside narrow peaks and in dips. Those at the Fermi level are averaged over about 0.1 eV, so beside a steep edge they take in its tail.", "The rest of the states lies in shells that aren't named, such as most elements' outer s, or in no orbital, as between the atoms. Most metals' empty p shells aren't projected on, so their neighbours' counts and shares take in part of that weight.", "The d shell of Ac is wide enough to take in part of the neighbours' states, so its weight in the filled states and at the Fermi level can be too high.", "The f shell of Ac is empty in the free atom, so its count is mixed in from other states, and its weight in the filled states and at the Fermi level depends much on the projection.", "The values leave out spin–orbit coupling."], "structure": {"cell": {"a": 4.182, "b": 18.148, "c": 4.173}, "sites": [["Ac", "4c", 0, 0.0971, 0.25], ["Rh", "4c", 0, 0.4496, 0.25], ["Rh", "4c", 0, 0.7506, 0.25], ["Si", "4c", 0, 0.3171, 0.25]], "relaxed_in": "r²SCAN", "starting_structure": "a guess, made by putting other elements into another crystal's structure, and relaxing or resizing it with learned potentials"}, "values": {"filled_shells": {"Ac 6d": {"electrons_per_atom": 2.1, "centre_eV": -2.81, "lower_mark_eV": -7.1, "upper_mark_eV": -0.6}, "Ac 5f": {"electrons_per_atom": 0.5, "centre_eV": -2.5, "lower_mark_eV": -6.5, "upper_mark_eV": -0.6}, "Rh 4d": {"electrons_per_atom": 8.4, "centre_eV": -2.64, "lower_mark_eV": -4.6, "upper_mark_eV": -1.2}, "Si 3p": {"electrons_per_atom": 2.6, "centre_eV": -3.77, "lower_mark_eV": -6.1, "upper_mark_eV": -1.0}}, "states_at_the_fermi_level_per_eV_per_atom": 0.43, "mean_states_per_eV_per_atom_in_ranges_from_the_fermi_level": {"−1.5 to 0 eV": 0.7, "−0.3 to 0 eV": 0.57, "0 to 0.3 eV": 0.36, "0 to 1.5 eV": 0.55}, "shares_at_the_fermi_level_percent": {"Rh 4d": 42, "Ac 6d": 23, "Si 3p": 14, "Ac 5f": 5, "the rest": 16}, "states_at_the_fermi_level_per_eV_per_atom_of_its_element": {"Ac 6d": 0.4, "Ac 5f": 0.084, "Rh 4d": 0.36, "Si 3p": 0.24}}, "ground_state": {"method": "r²SCAN", "program": "our DFT code", "energy_above_hull_meV_per_atom": 0, "magnetic_order": "none"}, "notes_on_the_results": {"notes": ["Within 1.5 eV of the Fermi level the density of states, per eV and atom and averaged over about 0.1 eV, is highest (1.40) at −1.40 eV. Within 1.5 eV of the Fermi level it is lowest (0.31) at −0.55 eV."]}, "run_times": {"this_property": ["Our DFT code, r²SCAN single point with density of states (8 atoms, 9×9×9 k-mesh, 16×16×16 k-mesh for the density of states): 91 s on 16 vCPUs (Intel Xeon)."]}}